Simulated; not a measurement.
{"property": "local vibrational modes of a defect", "host": "silicon", "formula": "Si", "defect": "an interstitial C", "symbol": "C_i", "charge": "-1", "space_group_of_the_host": "Fd-3m", "series": ["Local modes of an interstitial atom in silicon", "Local modes of C_i in silicon, by charge", "Local modes of C_i(-1) across hosts"], "method": "Every value is calculated by DFT, and not measured, in the plane-wave PAW program VASP 6.6.1, and is in the meta-GGA r²SCAN unless it's under another method's name. The cell has 216 sites, on the lattice of r²SCAN in our DFT code, with one mean-value k-point, a cutoff of 500 eV and the PAW files C_GW_new and Si. Its charge has a uniform background, and its forces no correction for that. Each run began with a rough one in PBEsol, from neutral atoms, whose mismatch in charge can set off a BRMIX warning there. The form and spin that it starts from were the lowest at this charge in HSE06, in a search of many sites, shapes and spins in our DFT code, on an earlier build, in which this charge is stable for some Fermi levels. That leaves out states whose carrier spreads into the host's bands. Such a search misses a lower form in about 4% of cases. r²SCAN relaxed that start, and moved the light atom (C#1) by ±0.02 Å along three axes. The other force constants began as the perfect supercell's in r²SCAN, with guessed springs for new bonds. Those that a local mode needs were then calculated, by further moves along it, until at least 95% of it lay along calculated moves. That analysis is by our own code. To compare methods, r²SCAN, the screened hybrid HSE06 and the GGAs PBEsol and RPBE were each set to relax the defect in a cell of 64 sites with one k-point, and to move it there along the highest of those modes, up to three (only the highest of a degenerate set), allowing for a small change in their shape. All keep that one lattice. Each method's own would change its values. There is no dispersion term, spin–orbit coupling, temperature or zero-point expansion of the lattice.", "lab_check": "For modes of heavier atoms, r²SCAN passed a check against 45 measured lines in semiconductors, with none in an oxide. It found no mode for one. Its harmonic values of the rest were 2.0% off on average and 9% at worst, and its changes between defects in one host were 8% off, with the right sign in 269 of the 270 that were over 3%. HSE06 was about 2% off, and PBEsol and RPBE 3 to 4% too low. Over both H and heavier atoms, 45 isotope shifts were 4.6% off. Most of the measured lines were read in abstracts, reviews and tables, and no mode in a gap of the host's bands was among them.", "known_error": "In four defects in silicon, a 2×2×2 k-mesh changed the local modes in this cell by at most 1.3%. But it changed the two of H beside Pt by 6% and 25%, and H beside Ag didn't converge on it, so a defect with a deep level and a soft bond can be much further off. Harder PAW files at 950 eV changed 115 defects' modes by 0.5% on average and 7% at most. Moving every atom changed three defects' by at most 0.2%. A mode near a band's edge can count as local in one cell and not in another, and one can be missed if it's weakly localised, above all in a gap, or if it lies mostly on a displaced neighbour. Under 1,000 cm⁻¹ HSE06's values, which come from its forces, are now and then rough. ", "definitions": "A local mode here lies outside the perfect crystal's phonon bands (over 1% above their top, or in a gap and 2.5% clear of them), and has at least 30% of its kinetic energy on the light atoms and their neighbours. The defect's other atoms may have modes of their own, which are given apart, and only where they were calculated and lie over 2% above the bands. The point group is that of the atoms within about 3 Å of the defect, to 0.05 Å. Modes that it makes degenerate are given as one, at their mean, since the cell's shape and its k-points can split them, and can lower the point group too. Wavenumbers are harmonic unless they're called anharmonic, and are for each element's commonest isotope. Whether a mode shows in infrared absorption or Raman scattering isn't calculated. A light atom's force constants and own wavenumbers are with every other atom held, along its three principal axes, and aren't lines of a spectrum. Its quartiles are those of the wavenumbers among which its kinetic energy along that axis is shared once all atoms move. Inside the host's bands these are rough, since they rest mostly on the perfect crystal's force constants, and are no sharp lines. A small v is a vacancy.", "notes": ["In the search this charge was stable over less than 0.15 eV of Fermi levels in HSE06, so it may not occur in equilibrium."], "structure_in_r²SCAN": {"shape": "One C lies between the sites, with 3 Si at 1.76 to 1.80 Å.", "point_group": "Cs", "atoms_Å": {"C#1": "0.000 0.000 0.000", "Si#2": "0.216 -0.211 1.738", "Si#3": "-1.216 1.225 -0.503", "Si#4": "1.220 -1.211 -0.546"}, "largest_force_left_eV/Å": 0.007}, "electrons_in_r²SCAN": {"net_spin_μB": 1, "moments_in_the_atoms'_spheres_μB": {"Si#2": 0.16}, "least_gap_within_one_spin_at_the_k_point_eV": 0.48, "energies_of_other_net_spins_above_it_unrelaxed_with_64_sites_and_one_k_point_eV": {"3 μB": 0.66}}, "top_of_the_host's_phonon_bands_in_r²SCAN": "519 cm⁻¹, from the force constants of a perfect cell of 216 sites.", "local_modes": [{"r²SCAN_wavenumber_cm⁻¹": 994, "degeneracy": 1, "lies": "91% above the host's phonon bands", "shares_of_its_kinetic_energy": {"C#1": 0.82, "Si#3": 0.08, "Si#4": 0.05, "Si#2": 0.04}, "moves_for_a_longest_of_1": {"C#1": "0.66 -0.66 0.37", "Si#2": "-0.02 0.01 -0.15", "Si#3": "-0.14 0.14 -0.06", "Si#4": "-0.11 0.11 0.05"}, "changes_of_bonds_with_those_moves": {"C#1–Si#2": -0.67, "C#1–Si#3": 1.2, "C#1–Si#4": -0.94}, "direction_of_C#1's_move": "14° from a ⟨111⟩ direction", "isotopes_in_r²SCAN": [{"change": "¹³C in place of ¹²C at C#1", "wavenumber_cm⁻¹": 962, "shift_cm⁻¹": -31.9}], "by_method_with_64_sites_and_one_k_point_cm⁻¹": {"r²SCAN": 1012, "HSE06": 1020, "PBEsol": 996, "RPBE": 995}, "methods'_range_as_%_of_their_mean": 2.4}, {"r²SCAN_wavenumber_cm⁻¹": 861, "degeneracy": 1, "lies": "66% above the host's phonon bands", "shares_of_its_kinetic_energy": {"C#1": 0.74, "Si#2": 0.2, "Si#4": 0.05}, "moves_for_a_longest_of_1": {"C#1": "0.28 -0.28 -0.92", "Si#2": "0.03 -0.03 0.34", "Si#3": "-0.04 0.04 -0.01", "Si#4": "-0.11 0.11 0.06"}, "changes_of_bonds_with_those_moves": {"C#1–Si#2": 1.18, "C#1–Si#3": 0.17, "C#1–Si#4": -0.82}, "direction_of_C#1's_move": "23° from a ⟨100⟩ direction", "isotopes_in_r²SCAN": [{"change": "¹³C in place of ¹²C at C#1", "wavenumber_cm⁻¹": 836, "shift_cm⁻¹": -24.9}, {"change": "³⁰Si in place of ²⁸Si at Si#2", "wavenumber_cm⁻¹": 856, "shift_cm⁻¹": -5.8}], "by_method_with_64_sites_and_one_k_point_cm⁻¹": {"r²SCAN": 852, "HSE06": 867, "PBEsol": 819, "RPBE": 816}, "methods'_range_as_%_of_their_mean": 6.0}], "light_atoms_in_r²SCAN": [{"atom": "C#1", "neighbours_Å": {"Si#2": 1.764, "Si#3": 1.798, "Si#4": 1.804}, "principal_axes": [{"axis": "-0.67 0.67 -0.32", "force_constant_eV/Å²": 36.2, "own_wavenumber_cm⁻¹": 905, "quartiles_cm⁻¹": [990, 990, 990]}, {"axis": "0.23 -0.22 -0.95", "force_constant_eV/Å²": 25.0, "own_wavenumber_cm⁻¹": 753, "quartiles_cm⁻¹": [480, 860, 860]}, {"axis": "0.71 0.71 0.01", "force_constant_eV/Å²": 1.98, "own_wavenumber_cm⁻¹": 212, "quartiles_cm⁻¹": [130, 220, 240]}]}], "bonds_by_method_with_64_sites_and_one_k_point_Å": {"mean from C#1 to Si#2, Si#3 and Si#4": {"r²SCAN": 1.785, "HSE06": 1.782, "PBEsol": 1.794, "RPBE": 1.796}}, "host_crystal": {"primitive_cell_Å": ["0.0000 2.7221 -2.7221", "-2.7221 -2.7221 0.0000", "0.0000 2.7221 2.7221"], "supercell_matrices": {"216 sites": [[-3, -6, -3], [-3, 0, 3], [-3, 0, -3]], "64 sites": [[-2, -4, -2], [-2, 0, 2], [-2, 0, -2]]}}, "run_times": ["r²SCAN relaxation, force constants and local modes, in VASP, in the main cell (217 atoms): 8,149 s on 32 vCPUs (AMD EPYC).", "r²SCAN relaxation and displacements, in VASP, in the small cell (65 atoms): 511 s on 16 vCPUs (Intel Xeon).", "HSE06 relaxation and displacements, in VASP, in the small cell (65 atoms): 897 s on 32 vCPUs (AMD EPYC).", "PBEsol relaxation and displacements, in VASP, in the small cell (65 atoms): 235 s on 16 vCPUs (AMD EPYC).", "RPBE relaxation and displacements, in VASP, in the small cell (65 atoms): 274 s on 16 vCPUs (AMD EPYC).", "r²SCAN single point at another spin, in VASP, in the small cell (65 atoms): 63 s on 16 vCPUs (Intel Xeon)."]}